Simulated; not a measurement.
{"formula": "Ga2GeSe4", "space_group": "Cccm", "property": "effective masses", "method": {"name": "r²SCAN without spin–orbit coupling or phonons, as the bare bands' conductivity masses, averaged over each edge's carriers at 300 K", "program": "The DFT code and BoltzTraP2 26.3.1", "known_error": "In our tests against HSE06 with spin–orbit coupling, r²SCAN's mean masses were 8% off for the electrons of 12 semiconductors and 13% off for the holes of nine, which were mostly too light."}, "notes": ["A carrier's mass is the harmonic mean over directions.", "The distance to the next band is the least at one k-point, among the states within 0.1 eV of the edge.", "Spin–orbit coupling splits a degenerate valence top, and can make the holes' density-of-states mass lighter.", "Coordinates of k are in the reciprocal axes of the conventional cell.", "The remaining notes are on the crystal's structure and ground state.", "The gap in r²SCAN is typically 20 to 30% too narrow, by our tests."], "structure": {"cell": {"a": 6.282, "b": 10.39, "c": 10.378}, "sites": [["Ga", "8l", 0.002, 0.2659, 0], ["Ge", "4a", 0, 0, 0.25], ["Se", "8k", 0.25, 0.25, 0.1778], ["Se", "8l", 0.2253, 0.926, 0]], "relaxed_in": "r²SCAN", "starting_structure": "a guess, made by putting other elements into another crystal's structure, and relaxing or resizing it with learned potentials"}, "values": {"electron_mass_mₑ": 0.39, "electron_masses_by_direction_mₑ": {"along c": 0.33, "along b": 0.38, "along a": 0.5}, "electron_density_of_states_mass_mₑ": 1.1, "effective_density_of_conduction_states_at_300_K_per_cm3": 3e+19, "conduction_bottom_at": "near k = (0.31, 1, 0)", "distance_to_the_next_conduction_band_eV": 0.0, "hole_mass_mₑ": 0.66, "hole_masses_by_direction_mₑ": {"along b": 0.4, "along c": 0.73, "along a": 1.4}, "hole_density_of_states_mass_mₑ": 1.2, "effective_density_of_valence_states_at_300_K_per_cm3": 3.3e+19, "valence_top_at": "zone-boundary point k = (0, 0, 0.5)", "distance_to_the_next_valence_band_eV": 0.0}, "ground_state": {"method": "r²SCAN", "program": "dft", "energy_above_hull_meV_per_atom": 128, "magnetic_order": "none"}, "notes_on_the_results": {"notes": ["Two bands meet at the valence top."]}, "run_times": {"this_property": ["r²SCAN single point with band energies, 2 runs (14 atoms, 32 k-points): 15 s (bands at 1 k-point) and 24 s (bands at 32 k-points) on 4 vCPUs (AMD EPYC).", "r²SCAN single point with band energies, 5 runs (14 atoms, 32 k-points): from 23 s (bands at 253 k-points) to 48 s (bands at 320 k-points) on 16 vCPUs (AMD EPYC), summing to 2.6 min.", "BoltzTraP2, band interpolation and Boltzmann transport (14 atoms, 7 bands, 708 irreducible k-points): 23 s on 4 vCPUs (AMD EPYC).", "Together these used 46 vCPU-minutes."]}}